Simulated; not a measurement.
{"formula": "Zr3Mn2Ag", "space_group": "P4/mmm", "property": "magnetic ground state among collinear orders", "method": {"name": "r²SCAN", "program": "dft", "known_error": "On metals of V to Ni other than oxides and halides in our tests, it told rightly whether a magnet has a net moment or is an antiferromagnet in 82 of 96, made strong magnets' net moments 14% too large on average, and gave moments to 13 of 22 that have no magnetic order. Its competing phases and elements may have used any of our builds. Put on one zero, their energies agreed within 0.13 meV per atom in nine of ten, but about one magnetic run in fifty ended in another state."}, "notes": ["The moments are spins alone, and a site's is that within a sphere whose radius is about 0.4 of its atom's shortest bond.", "A label such as Zr1 counts that element's sites, in the structure's order.", "The polarisation is averaged over about 0.1 eV.", "Moments that are too large can reverse the polarisation's sign, as they do in iron.", "In our tests r²SCAN made most magnetic metals' net moments too large, a few by over half. A weak moment can be several times too large, and even a large one may not be real.", "r²SCAN's large moments on Mn made several metals' volumes over 5% too large in our tests."], "caution": "Some of these results are doubtful; see the notes after them.", "structure": {"cell": {"a": 3.11, "c": 11.988}, "sites": [["Zr", "1a", 0, 0, 0], ["Zr", "2g", 0, 0, 0.3234], ["Mn", "2h", 0.5, 0.5, 0.1652], ["Ag", "1d", 0.5, 0.5, 0.5]], "relaxed_in": "r²SCAN", "starting_structure": "a guess, made by putting other elements into a known structure and scaling its cell"}, "values": {"magnetic_order": "ferrimagnetic", "kind_of_order_is_decided_in_this_method": false, "net_moment_μB_per_formula_unit": 4.85, "magnetisation_T": 0.49, "site_moments_μB": {"Zr1": -0.66, "Zr2": -0.5, "Mn": 3.71}, "spin_polarisation_at_fermi_level_percent": 3, "list_of_orders": [{"order": "parallel spins on Mn with Zr1 opposed", "energy_meV_per_magnetic_atom": 0}, {"order": "spins opposed in none of the Mn–Mn pairs at 3.10 Å, none at 3.99 Å and all at 8.08 Å", "energy_meV_per_magnetic_atom": 2.6}, {"order": "spins opposed in none of the Mn–Mn pairs at 3.10 Å, all at 3.99 Å and none at 8.08 Å", "energy_meV_per_magnetic_atom": 11.8}, {"order": "spins opposed in none of the Mn–Mn pairs at 3.10 Å, all at 3.99 Å and all at 8.08 Å", "energy_meV_per_magnetic_atom": 23}, {"order": "spins opposed in all of the Mn–Mn pairs at 3.10 Å, all at 3.99 Å and none at 8.08 Å", "energy_meV_per_magnetic_atom": 325}]}, "ground_state": {"method": "r²SCAN", "program": "dft", "energy_above_hull_meV_per_atom": 91}, "notes_on_the_results": {"notes": ["By their coarse meshes of k-points, the list's energies can be several meV off.", "The crystal's relaxation moved far from the starting structure.", "The magnetic order is undecided, since the lowest states are too close to rank with confidence. One of them has opposed spins and no net moment, and the values are for another.", "This is the lowest state found from 20 collinear starts. The list's distances and energies, per Mn, are from rougher runs with fewer k-points, on the structure relaxed from parallel spins. With the two compared states relaxed and with the full k-points, the best other state whose large spins aren't parallel lies 3.5 meV per Mn higher. The list leaves out further states, from +143 up."]}}